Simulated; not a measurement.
{"formula": "Pd8Au2Sn", "space_group": "C2/m", "property": "orbital make-up of the electronic states", "method": {"name": "r²SCAN, with Löwdin's projections of the states", "program": "our DFT code", "known_error": "In our tests on 61 crystals, our DFT code and VASP agreed within 0.05 eV on a centre and 1 point on a share nine times in ten, but another choice of orbitals often changes a share by 10 to 60% of itself, and typically moves a centre by 0.1 eV, or by 0.3 for an early metal's d and 0.7 for a metal's p."}, "notes": ["Our DFT code projects the states on free atoms' orbitals, made orthogonal by Löwdin's method, and our own script averages over energy, so counts and shares are approximate.", "A shell's centre is the mean energy of the middle 80% of its filled states, over all its element's atoms, and its marks are the means around their 10% and 90% points. Its count includes its share of the bonds, so a formally empty shell has one too.", "Energies are from the Fermi level, and states are counted down to −12 eV, or −17 for Sn 5s and Sn 5p. A shell may have gaps between its marks, so its centre is a mean and needn't be a level. Weight in a distant band can pull a mark far out, and the centre too.", "Densities of states are of both spins, and are converged to about 5%, except beside narrow peaks and in dips. Those at the Fermi level are averaged over about 0.1 eV, so beside a steep edge they take in its tail.", "The rest of the states lies in shells that aren't named, such as most elements' outer s, or in no orbital, as between the atoms. Most metals' empty p shells aren't projected on, so their neighbours' counts and shares take in part of that weight.", "These states are calculated without spin–orbit coupling, which would split Au 5d and Sn 5p."], "structure": {"cell": {"a": 14.253, "b": 4.02, "c": 6.27, "beta": 105.4}, "sites": [["Pd", "4i", 0.0893, 0, 0.451], ["Pd", "4i", 0.1798, 0, 0.9084], ["Pd", "4i", 0.3647, 0, 0.8224], ["Pd", "4i", 0.4557, 0, 0.2743], ["Au", "4i", 0.2741, 0, 0.361], ["Sn", "2a", 0, 0, 0]], "relaxed_in": "r²SCAN", "starting_structure": "a guess, made by putting other elements into another crystal's structure, and relaxing or resizing it with learned potentials"}, "values": {"filled_shells": {"Pd 4d": {"electrons_per_atom": 9.4, "centre_eV": -2.38, "lower_mark_eV": -4.6, "upper_mark_eV": -0.6}, "Au 5d": {"electrons_per_atom": 9.7, "centre_eV": -3.98, "lower_mark_eV": -5.5, "upper_mark_eV": -1.4}, "Sn 5s": {"electrons_per_atom": 1.3, "centre_eV": -8.23, "lower_mark_eV": -9.3, "upper_mark_eV": -2.5}, "Sn 5p": {"electrons_per_atom": 2.4, "centre_eV": -4.2, "lower_mark_eV": -5.7, "upper_mark_eV": -1.5}}, "states_at_the_fermi_level_per_eV_per_atom": 0.63, "mean_states_per_eV_per_atom_in_ranges_from_the_fermi_level": {"−1.5 to 0 eV": 1.64, "−0.3 to 0 eV": 1.18, "0 to 0.3 eV": 0.38, "0 to 1.5 eV": 0.32}, "shares_at_the_fermi_level_percent": {"Pd 4d": 82, "Au 5d": 5, "Sn 5p": 3, "Sn 5s": 1, "the rest": 10}, "states_at_the_fermi_level_per_eV_per_atom_of_its_element": {"Pd 4d": 0.71, "Au 5d": 0.17, "Sn 5s": 0.09, "Sn 5p": 0.19}}, "ground_state": {"method": "r²SCAN", "program": "our DFT code", "energy_above_hull_meV_per_atom": 0, "magnetic_order": "none"}, "notes_on_the_results": {"notes": ["Within 1.5 eV of the Fermi level the density of states, per eV and atom and averaged over about 0.1 eV, is highest (1.90) at −1.40 eV. Within 1.5 eV of the Fermi level it is lowest (0.29) at +0.60 eV."]}, "run_times": {"this_property": ["Our DFT code, r²SCAN single point with density of states (11 atoms, 486 k-points, 3,179-point k-mesh for the density of states): 85 s on 16 vCPUs (AMD EPYC)."]}}